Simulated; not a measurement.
{"formula": "SrTe3O8", "space_group": "C2/c", "property": "band gap", "method": {"name": "HSE06, without phonons or spin–orbit coupling, but for the values that name the coupling", "program": "dft", "known_error": "In our tests on 150 semiconductors to which it gave 1 to 4 eV, HSE06 missed the measured gap by 0.3 eV on average, and was up to about 1 eV too narrow in ionic ones."}, "notes": ["HSE06's band edges were sought on its k-mesh, at points where the ground state's bands lie at or near their edges, and where its own levels pointed to a narrower gap. So a place that symmetry doesn't fix is usually taken from those bands, and is only rough.", "The change that spin–orbit coupling makes to the gap is from HSE06 made self-consistent with it.", "Coordinates of k are in the reciprocal axes of the conventional cell."], "values": {"band_gap_eV": 3.86, "gap_type": "indirect", "valence_top_at": "near k = (0.92, 0, −0.25)", "conduction_bottom_at": "zone-boundary point k = (1, 0, 0)", "least_direct_gap_eV": 3.91, "least_direct_gap_at": "zone-boundary point k = (1, 0, 0)", "band_gap_with_spin_orbit_eV": 3.83, "least_direct_gap_with_spin_orbit_eV": 3.87}, "structure": {"cell": {"a": 12.897, "b": 5.966, "c": 10.019, "beta": 115.41}, "sites": [["Sr", "4e", 0, 0.4393, 0.25], ["Te", "4a", 0, 0, 0], ["Te", "8f", 0.2117, 0.0932, 0.857], ["O", "8f", 0.0826, 0.2078, 0.6623], ["O", "8f", 0.0938, 0.2336, 0.1112], ["O", "8f", 0.1043, 0.078, 0.4062], ["O", "8f", 0.1891, 0.3905, 0.9098]], "relaxed_in": "r²SCAN", "starting_structure": "a guess, made by putting other elements into another crystal's structure, and relaxing or resizing it with learned potentials"}, "ground_state": {"method": "r²SCAN", "program": "dft", "energy_above_hull_meV_per_atom": 0, "band_gap_eV": 3.07, "band_gap_with_spin_orbit_eV": 3.03, "magnetic_order": "none"}, "notes_on_the_results": {"notes": ["At their nearest, the two edges' k-points lie 0.20 Å⁻¹ apart."]}, "run_times": {"this_property": ["HSE06 single point with band energies, 2 runs (24 atoms): 14 s (12 k-points, bands at 2 k-points) and 27 s (24 k-points, bands at 5 k-points) on 16 vCPUs (AMD EPYC).", "HSE06+SOC single point with band energies (24 atoms, 12 k-points, bands at 2 k-points): 60 s on 32 vCPUs (AMD EPYC).", "Together these used 43 vCPU-minutes."]}}